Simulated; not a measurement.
{"material": "R-3c LaAlO₃(10-14) on Pnnm InS(100)", "family": "junctions of semiconductors and insulators", "design": {"substrate": "InS", "film": "LaAlO3", "fit": 1}, "method": "One abrupt interface between two stoichiometric slabs in vacuum, at 0 K, with the film strained to the substrate. Indices are on the axes of each space group's standard setting. Each crystal was relaxed beforehand in r²SCAN+rVV10 in VASP. The learned potential PET-MAD ranked its faces and endings, and with D3 chose the arrangement, and but for magnetic metals and some other magnets set the film's thinning and inner displacements and each slab's far face, which DFT holds as they are. r²SCAN+rVV10 in our DFT code (PAW, 480 eV, dipole correction) relaxed up to 6 Å on each side of the interface, and the same atoms of each slab alone, for up to three pairs of endings. The values are those of the pair with the highest work of separation less the cost of its two cuts, which is the potential's less what the bare slabs gain in DFT. Band edges are those of the unstrained bulk crystals in HSE06, plus any spin–orbit shift from r²SCAN in VASP, lined up by the atoms' potentials in each slab's middle, and followed to the interface along any field there.", "check_against_measurements": {"summary": "The valence offsets were compared with published measurements on 103 pairs, whatever face was measured, and the conduction offsets on 40, many of them derived from measured gaps. They were 0.91 and 0.93 eV off (root mean square). Half of the valence offsets were within 0.38 eV, but 19 missed by over 1 eV, and the worst by 3.9 eV. Sorted afterwards, those with a face that is said to be made neutral by a partly filled plane, or with a warning of a field, did no better than predicting no change, and those with a gap of over 6 eV were about 1.2 eV off. The work and the dipole are unchecked. About a fifth of the library was added after this comparison: most of its magnets, ordered alloys and semimetals, every crystal of over 24 atoms, and those with Pr, Nd or a noble gas.", "properties": {"valence offset": {"bar": "missed, with a mean error in a change of 0.92 eV, against a bar of 0.35 and 1.76 for predicting no change", "least_change_taken_as_resolved": "0.95 eV"}, "conduction offset": {"bar": "missed, with a mean error in a change of 0.70 eV, against a bar of 0.35 and 1.42 for predicting no change", "least_change_taken_as_resolved": "0.95 eV"}}}, "warnings": ["Nothing tests how far the two crystals would react in time, or whether this interface could be grown. Other faces, endings or oxygen contents can give very different values."], "caution": "Some of these results are doubtful; see the notes after them.", "substrate": {"formula": "InS", "space_group": "Pnnm", "lattice_lengths_A": [4.488, 10.7, 3.954], "face": "(100)", "cells_in_the_ending": 1, "outer_planes_before_relaxing": "S, In at 1.6 Å, S at 2.2 Å, In at 2.7 Å (the cut goes through a plane of S₂, and leaves it partly filled, with S)", "on_the_relaxed_bare_face": "each element's outermost atom lies at a depth of 0.0 Å for S and 1.4 Å for In", "hse06_gap_eV": 1.89, "r2scan_rvv10_gap_without_spin_orbit_coupling_eV": 1.48, "spin_orbit_coupling_included": true, "bare_ionisation_energy_eV": 7.33, "bare_electron_affinity_eV": 5.44}, "film": {"formula": "LaAlO3", "space_group": "R-3c", "lattice_lengths_A": [5.35, 5.35, 13.066], "face": "(10-14)", "cells_in_the_ending": 1, "outer_planes_before_relaxing": "O₂, La₂Al₂O₂ at 1.3 Å, O₄ at 2.6 Å (the cut goes through a plane of O₄, and leaves it partly filled, with O₂)", "on_the_relaxed_bare_face": "each element's outermost atom lies at a depth of 0.0 Å for O, 0.9 Å for La and 1.1 Å for Al", "note": "The lattice lengths are the unstrained crystal's, and the bare levels the strained film's.", "hse06_gap_eV": 5.24, "r2scan_rvv10_gap_without_spin_orbit_coupling_eV": 4.34, "spin_orbit_coupling_included": true, "bare_ionisation_energy_eV": 7.34, "bare_electron_affinity_eV": 2.1}, "fit": "2 cells of LaAlO₃(10-14) on 2 of InS(100), with [20-2-1] along [001], in 84.6 Å² and 220 atoms; the film is strained by +4.6% and +0.0% in the plane and −1.2% along its normal", "values": {"valence_offset_eV": -1.41, "conduction_offset_eV": 1.94, "work_of_separation_J_per_m2": 0.57, "shortest_distance_across_A": 2.12, "interface_dipole_eV": -1.4, "alignment": "straddling (type I), with the lower conduction edge in InS and the higher valence edge in InS"}, "standard_errors": {}, "definitions": {"valence_offset_eV": "The film's valence edge less the substrate's.", "conduction_offset_eV": "The film's conduction edge less the substrate's.", "work_of_separation_J_per_m2": "The energy to part the interface into two relaxed slabs, with the film still strained.", "shortest_distance_across_A": "The shortest distance between an atom of the substrate and one of the film.", "interface_dipole_eV": "How far joining raises the film's levels against the substrate's, from where a common vacuum level puts them."}, "search": ["the learned potential PET-MAD, with D3's dispersion, relaxed 48 placings of 3 pairs of endings, and has a work of separation of 0.61 J/m² for this one", "InS ends, before relaxing and in one cell of its face, in S, In at 1.6 Å, S at 2.2 Å, In at 2.7 Å (the cut goes through a plane of S₂, and leaves it partly filled, with S)", "LaAlO₃ ends, before relaxing and in one cell of its face, in O₂, La₂Al₂O₂ at 1.3 Å, O₄ at 2.6 Å (the cut goes through a plane of O₄, and leaves it partly filled, with O₂)"], "other_endings": ["in the same DFT with LaAlO₃ ending in O₂, La₂Al₂O₂ at 1.4 Å, O₄ at 2.7 Å (the cut goes through a plane of O₄, and leaves it partly filled, with O₂), which ranks 0.04 J/m² behind: valence offset −0.48 eV, conduction offset +2.87 eV, dipole −0.52 eV and work of separation 0.73 J/m², with a bare ionisation energy of 7.29 eV for LaAlO₃ and O–In nearest across (its joined cell's furthest atom, of S, moved 2.43 Å; less sure, for a rearranged joined cell)", "in the same DFT with LaAlO₃ ending in O₂, La₂Al₂O₂ at 1.4 Å, O₄ at 2.7 Å (the cut goes through a plane of O₄, and leaves it partly filled, with O₂), which ranks 0.20 J/m² behind: valence offset −1.48 eV, conduction offset +1.88 eV, dipole −1.27 eV and work of separation 0.60 J/m², with a bare ionisation energy of 7.54 eV for LaAlO₃ and O–In nearest across (its joined cell's furthest atom, of In, moved 1.52 Å; less sure, for a rearranged joined cell)"], "bonding": "shortest distance across 2.12 Å (O–In, the film's atom first); contacts within 1.17 times their covalent radii and 0.7 Å of both atoms' shortest: O–In 2.4 per nm² at 2.12–2.16 Å, Al–S 1.2 per nm² at 2.48 Å, La–S 2.4 per nm² at 3.10–3.21 Å", "structure": {"cell_A": [[7.909, 0.0, 0.0], [0.0, 10.7, 0.0], [0.0, 0.0, 57.6]], "symbols": "S In S In In S S In In S S In In S S In In S S In In S S In In S S In In S S In In S S In In S In S S In S In In S S In In S S In In S S In In S S In In S S In In S S In In S S In In S S In In S In S O O La La Al Al O O O O O O La La Al Al O O O O O O La La Al Al O O O O O O La La Al Al O O O O O O La La Al Al O O O O O O La La Al Al O O O O O O La La Al Al O O O O O O La La Al Al O O O O O O La La Al Al O O O O O O La La Al Al O O O O O O La La Al Al O O O O O O La La Al Al O O O O O O La La Al Al O O O O O O La La Al Al O O O O", "substrate_atoms": 80, "positions_from_the_learned_potential_A": [[0.0, 6.6, 6.95], [1.98, 6.92, 8.28], [1.98, 9.19, 9.44], [1.97, 4.71, 10.15], [0.0, 9.35, 10.99], [7.9, 3.4, 11.15], [0.01, 6.92, 11.81], [7.91, 1.15, 12.29], [1.98, 6.64, 13.42], [1.98, 1.64, 13.85], [1.98, 9.06, 14.02], [1.98, 4.07, 14.5], [0.0, 9.42, 15.62], [0.0, 3.71, 16.1], [0.0, 6.99, 16.26], [0.0, 1.28, 16.74], [1.98, 6.62, 17.86], [1.98, 1.64, 18.34], [1.98, 9.06, 18.51], [1.98, 4.07, 18.98], [0.0, 9.42, 20.11], [0.0, 3.71, 20.58], [0.0, 6.99, 20.75], [0.0, 1.28, 21.23], [1.98, 6.62, 22.35], [1.98, 1.64, 22.83], [1.98, 9.06, 23.0], [1.98, 4.07, 23.47], [0.0, 9.42, 24.6], [0.0, 3.74, 25.06], [0.13, 7.03, 25.33], [7.84, 1.31, 25.67], [2.07, 6.36, 26.88], [1.91, 1.45, 27.32], [2.36, 8.25, 28.53], [1.85, 3.91, 28.3], [0.48, 9.8, 28.74], [7.78, 3.61, 29.76], [0.59, 0.65, 31.0], [2.07, 2.47, 31.79], [3.96, 6.6, 6.95], [5.94, 6.92, 8.28], [5.94, 9.19, 9.44], [5.93, 4.71, 10.15], [3.96, 9.35, 10.99], [3.95, 3.4, 11.15], [3.96, 6.92, 11.81], [3.95, 1.15, 12.29], [5.94, 6.64, 13.42], [5.93, 1.64, 13.85], [5.93, 9.06, 14.02], [5.93, 4.07, 14.5], [3.95, 9.42, 15.62], [3.95, 3.71, 16.1], [3.95, 6.99, 16.26], [3.95, 1.28, 16.74], [5.93, 6.62, 17.86], [5.93, 1.64, 18.34], [5.93, 9.06, 18.51], [5.93, 4.07, 18.98], [3.95, 9.42, 20.11], [3.95, 3.71, 20.58], [3.95, 6.99, 20.75], [3.95, 1.28, 21.23], [5.93, 6.62, 22.35], [5.93, 1.64, 22.83], [5.93, 9.06, 23.0], [5.93, 4.07, 23.47], [3.95, 9.42, 24.6], [3.94, 3.73, 25.07], [4.03, 7.03, 25.36], [3.92, 1.3, 25.7], [6.06, 6.65, 26.9], [5.89, 1.66, 27.28], [6.21, 9.0, 27.86], [6.07, 4.11, 28.05], [4.15, 10.27, 29.09], [4.07, 4.08, 29.6], [4.51, 2.16, 31.07], [5.95, 0.22, 31.61], [5.64, 5.09, 50.65], [1.68, 3.03, 50.65], [3.64, 4.07, 49.76], [7.6, 4.05, 49.76], [1.68, 1.59, 49.56], [5.63, 1.19, 49.56], [3.64, 6.7, 49.63], [7.6, 1.42, 49.62], [5.6, 2.88, 48.67], [1.65, 5.25, 48.67], [1.71, 2.54, 48.05], [5.66, 5.58, 48.05], [7.6, 1.39, 47.02], [3.65, 1.38, 47.02], [5.63, 4.06, 47.04], [1.68, 4.07, 47.04], [7.61, 4.0, 47.06], [3.65, 4.12, 47.05], [1.61, 5.57, 45.9], [5.58, 2.56, 45.9], [5.72, 5.21, 45.52], [1.74, 2.92, 45.52], [3.66, 4.05, 44.4], [7.62, 4.07, 44.4], [1.69, 1.39, 44.4], [5.64, 1.39, 44.4], [3.67, 6.6, 44.41], [7.61, 1.52, 44.39], [5.53, 2.85, 43.2], [1.6, 5.28, 43.2], [1.81, 2.6, 42.96], [5.74, 5.52, 42.96], [7.62, 1.38, 41.76], [3.67, 1.4, 41.76], [5.65, 4.06, 41.76], [1.69, 4.06, 41.76], [7.63, 3.93, 41.78], [3.67, 4.2, 41.75], [1.59, 5.52, 40.56], [5.56, 2.61, 40.56], [5.77, 5.28, 40.33], [1.79, 2.84, 40.32], [3.67, 4.05, 39.12], [7.63, 4.07, 39.13], [1.7, 1.39, 39.12], [5.66, 1.39, 39.12], [3.68, 6.6, 39.14], [7.63, 1.52, 39.11], [5.58, 2.9, 37.97], [1.63, 5.21, 38.01], [1.78, 2.57, 37.64], [5.73, 5.56, 37.62], [7.64, 1.41, 36.46], [3.68, 1.39, 36.47], [5.67, 4.05, 36.46], [1.7, 4.05, 36.5], [7.64, 3.98, 36.46], [3.7, 4.16, 36.48], [1.68, 5.59, 35.51], [5.59, 2.53, 35.4], [5.74, 5.2, 34.83], [1.79, 2.91, 34.92], [3.6, 4.18, 33.84], [7.74, 4.07, 33.65], [1.69, 6.61, 34.04], [5.67, 6.87, 34.03], [3.69, 6.68, 33.99], [7.64, 1.57, 33.91], [5.45, 3.0, 32.78], [1.67, 5.25, 32.91], [5.64, 10.44, 50.65], [1.68, 8.38, 50.65], [3.64, 9.42, 49.76], [7.6, 9.4, 49.76], [1.68, 6.94, 49.56], [5.63, 6.54, 49.56], [3.64, 1.35, 49.63], [7.6, 6.77, 49.62], [5.6, 8.23, 48.67], [1.65, 10.6, 48.67], [1.71, 7.89, 48.05], [5.66, 0.23, 48.05], [7.6, 6.74, 47.02], [3.65, 6.73, 47.02], [5.63, 9.41, 47.04], [1.68, 9.42, 47.04], [7.61, 9.35, 47.06], [3.65, 9.47, 47.05], [1.61, 0.22, 45.9], [5.58, 7.91, 45.9], [5.72, 10.56, 45.52], [1.74, 8.27, 45.52], [3.66, 9.4, 44.4], [7.62, 9.42, 44.4], [1.69, 6.74, 44.4], [5.64, 6.74, 44.4], [3.67, 1.25, 44.41], [7.61, 6.87, 44.39], [5.53, 8.2, 43.2], [1.6, 10.63, 43.2], [1.81, 7.95, 42.96], [5.74, 0.17, 42.96], [7.62, 6.73, 41.76], [3.67, 6.75, 41.76], [5.65, 9.41, 41.76], [1.69, 9.41, 41.76], [7.63, 9.28, 41.78], [3.67, 9.55, 41.75], [1.59, 0.17, 40.56], [5.56, 7.96, 40.56], [5.77, 10.63, 40.33], [1.79, 8.19, 40.32], [3.67, 9.4, 39.12], [7.63, 9.42, 39.13], [1.7, 6.74, 39.12], [5.66, 6.74, 39.12], [3.68, 1.25, 39.14], [7.63, 6.87, 39.11], [5.56, 8.26, 38.01], [1.65, 10.58, 37.97], [1.8, 7.92, 37.63], [5.73, 0.21, 37.64], [7.64, 6.72, 36.54], [3.69, 6.74, 36.55], [5.67, 9.42, 36.51], [1.71, 9.43, 36.46], [7.65, 9.3, 36.51], [3.68, 9.5, 36.44], [1.6, 0.22, 35.38], [5.63, 7.88, 35.5], [5.78, 10.55, 34.92], [1.77, 8.26, 34.86], [3.79, 9.39, 33.76], [7.58, 9.33, 33.84], [1.74, 1.25, 33.88], [5.69, 1.5, 33.91], [3.71, 1.15, 33.97], [7.65, 6.8, 33.98], [5.62, 8.24, 32.9], [1.49, 10.42, 32.74]], "relaxed_positions_A": [[0.0, 6.6, 6.95], [1.98, 6.92, 8.28], [1.98, 9.19, 9.44], [1.97, 4.71, 10.15], [0.0, 9.35, 10.99], [7.9, 3.4, 11.15], [0.01, 6.92, 11.81], [7.91, 1.15, 12.29], [1.98, 6.64, 13.42], [1.98, 1.64, 13.85], [1.98, 9.06, 14.02], [1.98, 4.07, 14.5], [0.0, 9.42, 15.62], [0.0, 3.71, 16.1], [0.0, 6.99, 16.26], [0.0, 1.28, 16.74], [1.98, 6.62, 17.86], [1.98, 1.64, 18.34], [1.98, 9.06, 18.51], [1.98, 4.07, 18.98], [0.0, 9.42, 20.11], [0.0, 3.71, 20.58], [0.0, 6.99, 20.75], [0.0, 1.28, 21.23], [1.98, 6.62, 22.35], [1.98, 1.64, 22.83], [1.98, 9.06, 23.0], [1.98, 4.07, 23.47], [0.0, 9.42, 24.6], [-0.01, 3.72, 25.05], [0.14, 7.02, 25.28], [7.84, 1.3, 25.69], [2.07, 6.36, 26.86], [1.91, 1.49, 27.33], [2.41, 8.29, 28.43], [1.85, 3.93, 28.31], [0.52, 9.78, 28.77], [7.77, 3.67, 29.74], [0.6, 0.64, 31.03], [2.05, 2.49, 31.77], [3.96, 6.6, 6.95], [5.94, 6.92, 8.28], [5.94, 9.19, 9.44], [5.93, 4.71, 10.15], [3.96, 9.35, 10.99], [3.95, 3.4, 11.15], [3.96, 6.92, 11.81], [3.95, 1.15, 12.29], [5.94, 6.64, 13.42], [5.93, 1.64, 13.85], [5.93, 9.06, 14.02], [5.93, 4.07, 14.5], [3.95, 9.42, 15.62], [3.95, 3.71, 16.1], [3.95, 6.99, 16.26], [3.95, 1.28, 16.74], [5.93, 6.62, 17.86], [5.93, 1.64, 18.34], [5.93, 9.06, 18.51], [5.93, 4.07, 18.98], [3.95, 9.42, 20.11], [3.95, 3.71, 20.58], [3.95, 6.99, 20.75], [3.95, 1.28, 21.23], [5.93, 6.62, 22.35], [5.93, 1.64, 22.83], [5.93, 9.06, 23.0], [5.93, 4.07, 23.47], [3.95, 9.42, 24.6], [3.94, 3.71, 25.06], [4.03, 7.02, 25.33], [3.92, 1.29, 25.73], [6.07, 6.66, 26.85], [5.89, 1.68, 27.29], [6.26, 9.0, 27.81], [6.06, 4.15, 28.04], [4.23, 10.3, 29.09], [4.07, 4.09, 29.59], [4.51, 2.18, 31.09], [5.95, 0.21, 31.58], [5.63, 5.1, 50.69], [1.67, 3.03, 50.69], [3.63, 4.07, 49.79], [7.59, 4.05, 49.79], [1.67, 1.59, 49.59], [5.62, 1.19, 49.59], [3.63, 6.71, 49.67], [7.59, 1.42, 49.66], [5.59, 2.88, 48.7], [1.64, 5.25, 48.7], [1.7, 2.54, 48.09], [5.64, 5.58, 48.09], [7.58, 1.39, 47.06], [3.63, 1.38, 47.06], [5.62, 4.06, 47.08], [1.67, 4.07, 47.08], [7.6, 4.0, 47.1], [3.64, 4.12, 47.09], [1.6, 5.57, 45.93], [5.57, 2.56, 45.94], [5.7, 5.21, 45.56], [1.73, 2.92, 45.56], [3.65, 4.06, 44.43], [7.6, 4.07, 44.44], [1.67, 1.39, 44.44], [5.63, 1.39, 44.44], [3.66, 6.6, 44.45], [7.6, 1.52, 44.42], [5.52, 2.85, 43.24], [1.59, 5.28, 43.24], [1.8, 2.61, 43.0], [5.72, 5.52, 43.0], [7.61, 1.38, 41.8], [3.66, 1.4, 41.8], [5.64, 4.06, 41.8], [1.68, 4.06, 41.8], [7.62, 3.93, 41.81], [3.65, 4.2, 41.78], [1.57, 5.52, 40.6], [5.55, 2.61, 40.6], [5.76, 5.28, 40.36], [1.78, 2.85, 40.36], [3.66, 4.06, 39.16], [7.62, 4.07, 39.16], [1.69, 1.39, 39.16], [5.64, 1.39, 39.16], [3.67, 6.6, 39.17], [7.62, 1.52, 39.15], [5.57, 2.9, 38.0], [1.62, 5.22, 38.04], [1.77, 2.57, 37.67], [5.72, 5.56, 37.65], [7.63, 1.4, 36.5], [3.67, 1.38, 36.51], [5.66, 4.05, 36.49], [1.69, 4.05, 36.53], [7.62, 3.98, 36.49], [3.69, 4.16, 36.49], [1.66, 5.59, 35.53], [5.58, 2.54, 35.42], [5.72, 5.21, 34.86], [1.77, 2.91, 34.95], [3.59, 4.17, 33.87], [7.72, 4.07, 33.69], [1.67, 6.61, 34.06], [5.65, 6.87, 34.06], [3.68, 6.68, 34.02], [7.63, 1.56, 33.92], [5.46, 3.0, 32.79], [1.66, 5.24, 32.94], [5.63, 10.45, 50.69], [1.67, 8.38, 50.69], [3.63, 9.42, 49.79], [7.59, 9.4, 49.79], [1.67, 6.94, 49.59], [5.62, 6.54, 49.59], [3.63, 1.36, 49.67], [7.59, 6.77, 49.66], [5.59, 8.23, 48.7], [1.64, 10.6, 48.7], [1.7, 7.89, 48.09], [5.64, 0.23, 48.09], [7.58, 6.74, 47.06], [3.63, 6.73, 47.06], [5.62, 9.41, 47.08], [1.67, 9.42, 47.08], [7.6, 9.35, 47.1], [3.64, 9.47, 47.09], [1.6, 0.22, 45.93], [5.57, 7.91, 45.94], [5.7, 10.56, 45.56], [1.73, 8.27, 45.56], [3.65, 9.41, 44.43], [7.6, 9.42, 44.44], [1.67, 6.74, 44.44], [5.63, 6.74, 44.44], [3.66, 1.25, 44.45], [7.6, 6.87, 44.42], [5.52, 8.2, 43.24], [1.59, 10.63, 43.24], [1.8, 7.96, 43.0], [5.72, 0.17, 43.0], [7.61, 6.73, 41.8], [3.66, 6.75, 41.8], [5.64, 9.41, 41.8], [1.68, 9.41, 41.8], [7.62, 9.28, 41.81], [3.65, 9.55, 41.78], [1.57, 0.17, 40.6], [5.55, 7.96, 40.6], [5.76, 10.63, 40.36], [1.78, 8.2, 40.36], [3.66, 9.41, 39.16], [7.62, 9.42, 39.16], [1.69, 6.74, 39.16], [5.64, 6.74, 39.16], [3.67, 1.25, 39.17], [7.62, 6.87, 39.15], [5.55, 8.26, 38.04], [1.63, 10.58, 37.99], [1.78, 7.92, 37.66], [5.71, 0.21, 37.67], [7.63, 6.72, 36.57], [3.68, 6.75, 36.57], [5.65, 9.42, 36.54], [1.7, 9.43, 36.49], [7.64, 9.31, 36.52], [3.67, 9.5, 36.46], [1.61, 0.22, 35.4], [5.62, 7.88, 35.53], [5.76, 10.56, 34.95], [1.75, 8.26, 34.88], [3.76, 9.38, 33.78], [7.56, 9.33, 33.87], [1.72, 1.26, 33.9], [5.67, 1.5, 33.94], [3.71, 1.17, 33.99], [7.64, 6.8, 34.0], [5.61, 8.24, 32.93], [1.51, 10.41, 32.76]], "largest_force_eV_per_A": 0.039}, "notes_on_the_results": {"warnings": ["InS's bare levels, and so the dipole, are those of its partly filled plane, and may be far from a real surface's. So may the line-up, where the crystals hardly bond.", "LaAlO₃'s bare levels, and so the dipole, are those of its partly filled plane, and may be far from a real surface's. So may the line-up, where the crystals hardly bond.", "The joined cell has rearranged, moving an atom of S in InS by 1.4 Å, and another search could end elsewhere."]}, "run_times": ["structure search with the learned potential PET-MAD and D3 (220 atoms): 959 s on 16 vCPUs (AMD EPYC).", "r²SCAN+rVV10 potentials and edges of a bulk crystal in our DFT code, 2 runs (8 to 10 atoms): 9 to 10 s each on 16 vCPUs (Intel Xeon).", "HSE06 band edges of a bulk crystal in our DFT code, 2 runs (8 to 10 atoms): 6 to 8 s each on 16 vCPUs (AMD EPYC).", "r²SCAN+rVV10 relaxation of a slab in our DFT code, 7 runs (80 to 220 atoms): 80 to 1,725 s each on 16 vCPUs (Intel Xeon).", "r²SCAN+rVV10 single point of a slab in our DFT code, 7 runs (80 to 220 atoms): 85 to 514 s each on 16 vCPUs (Intel Xeon)."]}